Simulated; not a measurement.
{"formula": "MnCm6Si2S14", "space_group": "P3", "property": "effective masses", "method": {"name": "r²SCAN without spin–orbit coupling or phonons, as the bare bands' conductivity masses, averaged over each edge's carriers at 300 K", "program": "The DFT code and BoltzTraP2 26.3.1"}, "notes": ["A carrier's mass is the harmonic mean over directions.", "The distance to the next band is the least at one k-point, among the states within 0.1 eV of the edge.", "The moments are held in their order, which a real crystal may have lost at 300 K. Another order, even of nearly the same energy, can halve or double a heavy mass.", "In reality an actinide's 5f bands are much changed by spin–orbit coupling and by correlation, which are left out, so the figures for any edge that is made of them are only a rough guide.", "The remaining notes are on the crystal's structure and ground state.", "Nearly all the compounds of Cm from which the hull is built are copies of like elements' compounds, so a missing competing phase is likelier than usual.", "r²SCAN can choose the wrong magnetic order, or give one to a crystal that really has none."], "caution": "Some of these results are doubtful; see the notes after them.", "structure": {"cell": {"a": 10.06, "c": 5.696}, "sites": [["Mn", "1a", 0, 0, 0.0067], ["Cm", "3d", 0.1254, 0.3571, 0.2434], ["Cm", "3d", 0.3568, 0.2312, 0.7374], ["Si", "1b", "1/3", "2/3", 0.6573], ["Si", "1c", "2/3", "1/3", 0.1492], ["S", "1b", "1/3", "2/3", 0.0246], ["S", "1c", "2/3", "1/3", 0.5171], ["S", "3d", 0.0882, 0.2472, 0.7707], ["S", "3d", 0.1105, 0.5877, 0.5119], ["S", "3d", 0.247, 0.1612, 0.2513], ["S", "3d", 0.5228, 0.1102, 0.0055]], "relaxed_in": "r²SCAN", "starting_structure": "a guess, made by putting other elements into another crystal's structure, with its cell estimated from like compounds, by learned potentials and a fit to DFT's volumes"}, "values": {"electron_mass_mₑ": 1.7, "electron_masses_by_direction_mₑ": {"in the ab plane": 2.3, "along c": 1.1}, "electron_density_of_states_mass_mₑ": 2.4, "effective_density_of_conduction_states_at_300_K_per_cm3": 9.1e+19, "distance_to_the_next_conduction_band_of_its_spin_eV": 0.11, "hole_mass_mₑ": 11, "hole_masses_by_direction_mₑ": {"in the ab plane": 8.2, "along c": 29}, "hole_density_of_states_mass_mₑ": 9.7, "effective_density_of_valence_states_at_300_K_per_cm3": 7.6e+20, "distance_to_the_next_valence_band_of_its_spin_eV": 0.0}, "ground_state": {"method": "r²SCAN", "program": "dft", "energy_above_hull_meV_per_atom": 0, "magnetic_order": "antiferromagnetic"}, "notes_on_the_results": {"notes": ["The magnetic cell is twice as large as the crystal's primitive cell. That folds the bands, so the next band can be the same one, brought from another wavevector.", "The remaining notes are on the crystal's structure and ground state.", "Without a U, the gap in r²SCAN of a compound with moments on an open d shell can be several times too narrow."], "on_the_method": {"known_error": "We have no test on magnets or on bands as narrow as its holes', whose masses depend strongly on the functional, and whose real carriers often hop as small polarons."}}, "run_times": {"this_property": ["r²SCAN single point with band energies, 8 runs (46 atoms, 4×4×4 k-mesh, spin-polarised): from 2.8 min (bands at 14 k-points) to 15 min (bands at 160 k-points) on 16 vCPUs, summing to 71 min.", "BoltzTraP2, band interpolation and Boltzmann transport (46 atoms, 28 bands, 100 irreducible k-points): 5 s on 4 vCPUs (AMD EPYC).", "Together these used 19 vCPU-hours."]}}